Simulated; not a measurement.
{"material": "P6₃/mmc Be(10-11) on Ia-3 Lu₂O₃(110)", "family": "metals on semiconductors and insulators", "design": {"substrate": "Lu2O3", "film": "Be", "fit": 1}, "method": "One abrupt interface between two stoichiometric slabs in vacuum, at 0 K, with the film strained to the substrate. Indices are on the axes of each space group's standard setting. Each crystal was relaxed beforehand in r²SCAN+rVV10 in VASP. The learned potential PET-MAD ranked its faces and endings, and with D3 chose the arrangement, and but for magnetic metals and some other magnets set the film's thinning and inner displacements and each slab's far face, which DFT holds as they are. r²SCAN+rVV10 in our DFT code (PAW, 480 eV, dipole correction) relaxed up to 6 Å on each side of the interface, and the same atoms of each slab alone, for up to three pairs of endings. The values are those of the pair with the highest work of separation less the cost of its two cuts, which is the potential's less what the bare slabs gain in DFT. Band edges are those of the unstrained bulk crystals in HSE06, plus any spin–orbit shift from r²SCAN in VASP, lined up by the atoms' potentials in each slab's middle, and followed to the interface along any field there.", "check_against_measurements": {"summary": "The barriers were compared with published measurements on 249 pairs, whatever face was measured and with a pair's two barriers related by its measured gap, and were 0.45 eV off for electrons and 0.53 for holes (root mean square), with the largest misses on wide gaps. Their differences between two substrates under one metal beat predicting none, though for electrons only narrowly without the gaps of over 5 eV, but those between two metals on one substrate didn't: they were 0.44 eV off against 0.38, though 70% of those measured at 0.2 eV or more had the right sign. The works were compared with those of 62 pairs, mostly from liquid drops on ceramics or glass and then raised by 28% (the median by which the solid metals' calculated surface energies exceed their liquids' measured surface tensions), and were 0.76 J/m² too high on average, most of all on nitrides, SiC and diamond, and their differences were worse than predicting none (1.04 against 0.54 J/m²). The dipole is unchecked. Where two metals' barriers were calculated to differ by 0.65 eV or more, the measured difference was typically a third of that, so a ranking of metals is the calculation's, and may not hold in real contacts. The 25 electron barriers that were calculated at 0.6 eV or less, with 1.5 eV or more for holes, were 0.5 eV too low on average. About a fifth of the library was added after this comparison: most of its magnets, ordered alloys and semimetals, every crystal of over 24 atoms, and those with Pr, Nd or a noble gas. Eleven electron barriers with those metals, seven of them Cr's, were then 0.77 eV off, or 0.43 without Cr on BN, which was 2.2 eV too low. Three more were stopped unfinished.", "properties": {"electron barrier": {"bar": "missed, with an error in a change of substrate of 0.63 eV, against a bar of 0.40 and 1.31 for predicting no change", "least_change_taken_as_resolved": "0.65 eV"}, "hole barrier": {"bar": "missed, with an error in a change of substrate of 0.80 eV, against a bar of 0.40 and 1.71 for predicting no change", "least_change_taken_as_resolved": "0.8 eV"}}, "failed": {"a barrier's change between two metals on one substrate": "an error of 0.44 eV, against a bar of 0.40 and 0.38 for predicting no change", "work of separation": "an error in a change of 1.04 J/m², against a bar of 0.45 and 0.54 for predicting no change"}}, "warnings": ["The 4f electrons of Lu are held in the core, as for a trivalent atom, by pslibrary's PAW files with an added f projector that was set by agreement with VASP.", "Only those faces of Lu₂O₃ that have small cells were tried, so it may have one of lower energy.", "Nothing tests how far the two crystals would react in time, or whether this interface could be grown. Other faces, endings or oxygen contents can give very different values."], "caution": "Some of these results are doubtful; see the notes after them.", "substrate": {"formula": "Lu2O3", "space_group": "Ia-3", "face": "(110)", "cells_in_the_ending": 1, "outer_planes_before_relaxing": "Lu₃O₃, LuO₃ at 0.4 Å, LuO₃ at 1.8 Å, Lu₃O₂ at 2.2 Å", "on_the_relaxed_bare_face": "each element's outermost atom lies at a depth of 0.0 Å for O and 0.1 Å for Lu", "hse06_gap_eV": 5.72, "r2scan_rvv10_gap_without_spin_orbit_coupling_eV": 4.64, "spin_orbit_coupling_included": true, "bare_ionisation_energy_eV": 6.0, "bare_electron_affinity_eV": 0.29}, "film": {"formula": "Be", "space_group": "P6_3/mmc", "face": "(10-11)", "cells_in_the_ending": 1, "outer_planes_before_relaxing": "Be₂, Be₂ at 1.9 Å", "note": "The lattice lengths are the unstrained crystal's, and the bare levels the strained film's.", "bare_work_function_eV": 5.19}, "fit": "16 cells of Be(10-11) on 2 of Lu₂O₃(110), with [2-753] along [1-1-1], in 148.3 Å² and 392 atoms; the film is strained by +1.9% and −1.3% in the plane and −0.1% along its normal", "values": {"electron_barrier_eV": 1.89, "hole_barrier_eV": 3.82, "work_of_separation_J_per_m2": 1.4, "shortest_distance_across_A": 1.54, "interface_dipole_eV": 3.01}, "standard_errors": {"work_of_separation_J_per_m2": 0.01, "electron_barrier_eV": 0.06, "hole_barrier_eV": 0.06, "interface_dipole_eV": 0.16, "shortest_distance_across_A": 0.01}, "definitions": {"electron_barrier_eV": "The substrate's conduction edge less the Fermi level.", "hole_barrier_eV": "The Fermi level less the substrate's valence edge.", "work_of_separation_J_per_m2": "The energy to part the interface into two relaxed slabs, with the film still strained.", "shortest_distance_across_A": "The shortest distance between an atom of the substrate and one of the film.", "interface_dipole_eV": "How far joining raises the film's levels against the substrate's, from where a common vacuum level puts them.", "standard_errors": "Rough allowances for tied endings, a field in a slab, charge in r²SCAN's bands or a semimetal's gap on the k-mesh. They aren't statistical, and leave out the method's own error."}, "search": ["the learned potential PET-MAD, with D3's dispersion, relaxed 32 placings of 2 pairs of endings, and has a work of separation of 1.54 J/m² for this one", "Lu₂O₃ ends, before relaxing and in one cell of its face, in Lu₃O₃, LuO₃ at 0.4 Å, LuO₃ at 1.8 Å, Lu₃O₂ at 2.2 Å", "Be ends, before relaxing and in one cell of its face, in Be₂, Be₂ at 1.9 Å"], "other_endings": ["in the same DFT with Lu₂O₃ ending in LuO₃, Lu₃O₂ at 0.4 Å, O at 0.6 Å, Lu₃O₃ at 2.0 Å, which ranks 0.02 J/m² behind: electron barrier 2.01 eV, hole barrier 3.70 eV, dipole +2.68 eV and work of separation 1.38 J/m², with a bare ionisation energy of 6.21 eV for Lu₂O₃ and Be–O nearest across (its joined cell's furthest atom, of Be, moved 1.89 Å; less sure, for a rearranged joined cell and the start of a reaction or of mixing)", "another pair of endings ties with the first, in this ranking or in the potential's alone, so its values could have come first"], "bonding": "shortest distance across 1.54 Å (Be–O, the film's atom first); contacts within 1.17 times their covalent radii and 0.7 Å of both atoms' shortest: Be–O 5.4 per nm² at 1.54–1.63 Å, Be–Lu 13.5 per nm² at 2.66–3.31 Å", "structure": {"cell_A": [[8.868, 0.0, 0.0], [2.956, 16.721, 0.0], [0.0, 0.0, 40.96]], "symbols": "O Lu O O Lu Lu O O Lu O Lu O O O Lu Lu O O O Lu O Lu O O Lu Lu O O Lu O Lu O O O Lu Lu O O O Lu O Lu O O Lu Lu O O Lu O Lu O O O Lu Lu O O O Lu O Lu O O Lu Lu O O Lu O Lu O O O Lu Lu O O O Lu O Lu O O Lu Lu O O Lu O Lu O O O Lu Lu O O O Lu O Lu O O Lu Lu O O Lu O Lu O O O Lu Lu O O O Lu O Lu O O Lu Lu O O Lu O Lu O O O Lu Lu O O O Lu O Lu O O Lu Lu O O Lu O Lu O O O Lu Lu O O O Lu O Lu O O Lu Lu O O Lu O Lu O O O Lu Lu O O O Lu O Lu O O Lu Lu O O Lu O Lu O O O Lu Lu O O O Lu Be Be Be Be Be Be Be Be Be Be Be Be Be Be Be Be Be Be Be Be Be Be Be Be Be Be Be Be Be Be Be Be Be Be Be Be Be Be Be Be Be Be Be Be Be Be Be Be Be Be Be Be Be Be Be Be Be Be Be Be Be Be Be Be Be Be Be Be Be Be Be Be Be Be Be Be Be Be Be Be Be Be Be Be Be Be Be Be Be Be Be Be Be Be Be Be Be Be Be Be Be Be Be Be Be Be Be Be Be Be Be Be Be Be Be Be Be Be Be Be Be Be Be Be Be Be Be Be Be Be Be Be Be Be Be Be Be Be Be Be Be Be Be Be Be Be Be Be Be Be Be Be Be Be Be Be Be Be Be Be Be Be Be Be Be Be Be Be Be Be Be Be Be Be Be Be Be Be Be Be Be Be Be Be Be Be Be Be Be Be Be Be", "substrate_atoms": 200, "positions_from_the_learned_potential_A": [[0.83, 4.13, 6.52], [4.18, 0.21, 6.75], [3.72, 2.29, 6.61], [6.44, 5.72, 6.75], [1.49, 2.15, 6.93], [4.46, 6.32, 6.96], [2.37, 6.75, 6.76], [8.2, 1.87, 7.11], [7.67, 4.03, 7.11], [2.19, 0.01, 7.15], [1.67, 5.17, 8.2], [5.08, 7.59, 8.48], [5.08, 0.77, 8.53], [3.91, 5.05, 8.51], [4.25, 2.89, 8.61], [7.21, 7.02, 8.52], [6.37, 3.28, 8.77], [2.0, 3.0, 8.8], [8.43, 5.22, 8.76], [7.23, 1.23, 8.87], [8.15, 8.26, 10.12], [4.23, 6.41, 10.25], [1.97, 6.21, 10.2], [8.43, 2.23, 10.4], [7.4, 4.19, 10.47], [7.38, 16.72, 10.48], [6.36, 6.13, 10.54], [3.94, 2.16, 10.7], [1.69, 1.96, 10.7], [6.63, 0.07, 10.81], [7.59, 7.18, 12.05], [6.36, 3.13, 12.13], [3.93, 5.41, 12.14], [8.42, 5.08, 12.22], [1.67, 5.5, 12.29], [7.59, 1.32, 12.29], [1.98, 3.36, 12.37], [9.7, 7.59, 12.45], [0.83, 0.77, 12.46], [4.24, 3.27, 12.53], [3.79, 8.36, 13.79], [7.19, 4.32, 13.86], [6.62, 6.5, 13.87], [3.66, 1.77, 14.02], [4.43, 6.27, 14.1], [1.48, 2.09, 14.1], [8.16, 2.41, 14.19], [2.25, 6.04, 14.34], [1.67, 8.22, 14.34], [5.08, 4.18, 14.42], [7.59, 0.91, 15.68], [2.12, 3.41, 15.75], [8.04, 4.95, 15.76], [0.97, 0.82, 15.84], [7.19, 7.04, 15.92], [4.24, 2.86, 15.92], [9.32, 7.46, 15.99], [4.94, 7.13, 16.07], [5.46, 1.05, 16.08], [1.28, 5.36, 16.16], [5.21, 4.09, 17.41], [1.28, 2.23, 17.49], [7.9, 2.05, 17.49], [2.51, 6.41, 17.64], [4.43, -0.0, 17.73], [7.39, 4.18, 17.73], [3.4, 1.95, 17.81], [6.88, 6.31, 17.96], [4.63, 6.13, 17.97], [9.57, 4.27, 18.05], [4.63, 2.99, 19.33], [9.31, 7.3, 19.39], [1.01, 1.23, 19.44], [5.48, 0.89, 19.49], [7.6, 1.33, 19.54], [1.69, 5.49, 19.55], [4.96, 7.55, 19.63], [6.78, 3.44, 19.74], [3.8, 4.96, 19.71], [7.2, 7.43, 19.77], [0.92, 4.2, 21.17], [4.24, 0.12, 21.16], [3.63, 2.29, 21.14], [6.69, 6.01, 21.38], [1.5, 2.09, 21.47], [4.45, 6.25, 21.39], [2.27, 6.64, 21.45], [8.22, 1.77, 21.6], [7.6, 4.04, 21.66], [5.06, 16.7, 21.81], [1.81, 5.14, 22.97], [5.11, 7.5, 23.2], [5.17, 0.75, 22.91], [3.9, 4.84, 22.79], [4.33, 2.82, 23.19], [7.27, 7.06, 23.21], [6.4, 3.17, 23.07], [1.95, 3.0, 23.57], [8.48, 5.24, 23.48], [7.12, 1.14, 23.29], [6.74, 12.49, 6.52], [10.09, 8.57, 6.75], [9.63, 10.65, 6.61], [3.48, 14.08, 6.75], [7.4, 10.51, 6.93], [10.37, 14.68, 6.96], [8.29, 15.11, 6.76], [5.25, 10.23, 7.11], [4.71, 12.39, 7.11], [8.1, 8.37, 7.15], [7.58, 13.53, 8.2], [10.99, 15.95, 8.48], [2.12, 9.13, 8.53], [9.82, 13.41, 8.51], [10.17, 11.25, 8.61], [4.25, 15.38, 8.52], [3.41, 11.64, 8.77], [7.91, 11.36, 8.8], [5.47, 13.58, 8.76], [4.27, 9.59, 8.87], [5.19, 16.62, 10.12], [10.14, 14.77, 10.25], [7.88, 14.57, 10.2], [5.48, 10.59, 10.4], [4.45, 12.55, 10.47], [10.34, 8.36, 10.48], [3.4, 14.49, 10.54], [9.85, 10.52, 10.7], [7.6, 10.32, 10.7], [3.67, 8.43, 10.81], [4.63, 15.54, 12.05], [3.4, 11.49, 12.13], [9.84, 13.77, 12.14], [5.46, 13.44, 12.22], [7.59, 13.86, 12.29], [4.63, 9.68, 12.29], [7.9, 11.72, 12.37], [6.74, 15.96, 12.45], [6.74, 9.13, 12.46], [10.15, 11.63, 12.53], [9.7, 16.72, 13.79], [4.24, 12.68, 13.86], [3.66, 14.86, 13.87], [9.57, 10.13, 14.02], [10.35, 14.63, 14.1], [7.39, 10.45, 14.1], [5.21, 10.77, 14.19], [8.16, 14.4, 14.34], [7.59, 16.58, 14.34], [10.99, 12.55, 14.42], [4.63, 9.27, 15.68], [8.04, 11.77, 15.75], [5.08, 13.31, 15.76], [6.88, 9.18, 15.84], [4.24, 15.4, 15.92], [10.15, 11.22, 15.92], [6.36, 15.82, 15.99], [10.85, 15.49, 16.07], [2.51, 9.41, 16.08], [7.19, 13.72, 16.16], [2.25, 12.45, 17.41], [7.19, 10.59, 17.49], [4.94, 10.41, 17.49], [8.42, 14.77, 17.64], [10.35, 8.36, 17.73], [4.43, 12.54, 17.73], [9.32, 10.31, 17.81], [3.93, 14.68, 17.96], [10.54, 14.49, 17.97], [6.62, 12.63, 18.05], [10.54, 11.36, 19.29], [6.34, 15.65, 19.4], [6.89, 9.58, 19.4], [2.51, 9.28, 19.45], [4.62, 9.69, 19.55], [7.54, 13.85, 19.55], [10.86, 15.89, 19.64], [3.8, 11.81, 19.79], [9.66, 13.3, 19.69], [4.24, 15.81, 19.8], [6.67, 12.58, 21.17], [10.17, 8.51, 21.09], [9.55, 10.75, 21.13], [3.66, 14.31, 21.38], [7.38, 10.45, 21.31], [10.29, 14.59, 21.29], [8.13, 14.88, 21.5], [5.19, 10.21, 21.66], [4.58, 12.39, 21.75], [8.06, 8.4, 21.78], [7.57, 13.43, 23.03], [10.85, 15.72, 23.12], [2.27, 9.25, 22.8], [9.84, 13.32, 23.09], [10.13, 11.1, 23.22], [4.18, 15.42, 23.21], [3.4, 11.65, 23.57], [7.89, 11.23, 23.27], [5.45, 13.67, 23.54], [4.2, 9.51, 23.4], [1.58, 5.39, 34.44], [8.6, 4.28, 34.2], [9.08, 2.58, 32.8], [1.14, 4.56, 32.44], [8.45, 3.93, 31.06], [9.38, 5.91, 30.75], [1.0, 4.25, 29.32], [8.05, 3.11, 29.03], [9.25, 5.64, 27.62], [9.46, 3.45, 27.17], [7.87, 2.71, 25.97], [8.43, 5.01, 25.03], [8.41, 6.43, 34.44], [6.56, 5.32, 34.2], [7.05, 3.63, 32.8], [7.97, 5.61, 32.44], [6.41, 4.97, 31.06], [7.35, 6.96, 30.75], [7.84, 5.28, 29.33], [6.0, 4.15, 29.06], [7.19, 6.64, 27.74], [7.43, 4.51, 27.19], [5.88, 3.88, 25.87], [6.5, 6.13, 25.82], [2.32, 9.57, 34.44], [9.34, 8.46, 34.2], [9.82, 6.76, 32.8], [1.88, 8.74, 32.44], [9.18, 8.11, 31.06], [10.12, 10.09, 30.75], [1.73, 8.42, 29.33], [8.76, 7.28, 29.05], [9.91, 9.79, 27.67], [10.18, 7.61, 27.23], [8.53, 7.01, 26.0], [9.14, 9.12, 25.67], [3.61, 4.34, 34.44], [1.76, 3.23, 34.2], [2.24, 1.54, 32.8], [3.17, 3.52, 32.44], [1.61, 2.88, 31.06], [2.55, 4.87, 30.75], [3.01, 3.22, 29.35], [1.2, 2.07, 29.03], [2.44, 4.56, 27.61], [2.59, 2.37, 27.29], [0.96, 1.65, 25.98], [2.15, 3.32, 25.09], [6.38, 7.48, 34.44], [4.53, 6.37, 34.2], [5.01, 4.67, 32.8], [5.94, 6.65, 32.44], [4.38, 6.02, 31.06], [5.32, 8.0, 30.75], [5.78, 6.34, 29.37], [3.95, 5.2, 29.06], [5.24, 7.61, 27.48], [5.37, 5.43, 27.41], [3.83, 4.9, 25.82], [4.88, 7.21, 24.72], [9.15, 10.61, 34.44], [7.3, 9.5, 34.2], [7.79, 7.81, 32.8], [8.71, 9.79, 32.44], [7.15, 9.15, 31.06], [8.09, 11.14, 30.75], [8.55, 9.48, 29.37], [6.71, 8.32, 29.07], [7.89, 10.79, 27.53], [8.11, 8.59, 27.45], [6.74, 8.4, 25.77], [7.64, 10.57, 24.62], [3.06, 13.75, 34.44], [10.08, 12.64, 34.2], [10.56, 10.94, 32.8], [2.62, 12.92, 32.44], [9.92, 12.29, 31.06], [10.86, 14.27, 30.75], [2.48, 12.6, 29.31], [9.49, 11.48, 29.02], [10.73, 13.95, 27.65], [2.09, 11.76, 27.28], [9.4, 11.19, 25.99], [10.3, 14.51, 24.01], [4.35, 8.52, 34.44], [2.5, 7.41, 34.2], [2.98, 5.72, 32.8], [3.91, 7.7, 32.44], [2.35, 7.06, 31.06], [3.29, 9.05, 30.75], [3.77, 7.36, 29.34], [1.94, 6.23, 29.06], [3.16, 8.71, 27.65], [3.29, 6.51, 27.32], [1.75, 5.84, 25.91], [2.85, 7.81, 25.65], [7.12, 11.66, 34.44], [5.27, 10.55, 34.2], [5.75, 8.85, 32.8], [6.68, 10.83, 32.44], [5.12, 10.2, 31.06], [6.06, 12.18, 30.75], [6.53, 10.5, 29.36], [4.69, 9.35, 29.07], [5.93, 11.85, 27.67], [6.04, 9.66, 27.43], [4.51, 9.09, 26.0], [5.68, 10.94, 25.74], [9.89, 14.79, 34.44], [8.04, 13.68, 34.2], [8.53, 11.99, 32.8], [9.45, 13.97, 32.44], [7.89, 13.33, 31.06], [8.83, 15.32, 30.75], [9.3, 13.64, 29.35], [7.46, 12.51, 29.04], [8.67, 15.01, 27.7], [8.85, 12.84, 27.32], [7.31, 12.31, 25.96], [8.22, 14.27, 25.73], [0.84, 1.2, 34.44], [7.86, 0.09, 34.2], [11.3, 15.12, 32.8], [0.4, 0.38, 32.44], [10.66, 16.47, 31.06], [8.64, 1.73, 30.75], [0.25, 0.06, 29.38], [10.25, 15.63, 29.06], [8.49, 1.44, 27.71], [11.65, 15.94, 27.36], [10.06, 15.31, 26.06], [8.05, 0.59, 25.81], [5.09, 12.7, 34.44], [3.24, 11.59, 34.2], [3.72, 9.9, 32.8], [4.65, 11.88, 32.44], [3.09, 11.24, 31.06], [4.02, 13.23, 30.75], [4.49, 11.57, 29.31], [2.66, 10.41, 29.02], [3.94, 12.91, 27.44], [4.09, 10.73, 27.29], [2.39, 10.0, 26.02], [3.46, 11.89, 25.16], [7.86, 15.84, 34.44], [6.01, 14.73, 34.2], [6.49, 13.03, 32.8], [7.42, 15.01, 32.44], [5.86, 14.38, 31.06], [6.8, 16.36, 30.75], [7.27, 14.69, 29.37], [5.42, 13.55, 29.01], [6.64, 16.05, 27.66], [6.79, 13.89, 27.31], [5.33, 13.28, 25.12], [6.23, 15.34, 25.68], [7.67, 2.25, 34.44], [5.83, 1.14, 34.2], [9.26, 16.17, 32.8], [7.23, 1.43, 32.44], [5.67, 0.79, 31.06], [6.61, 2.78, 30.75], [7.08, 1.12, 29.39], [8.2, 16.68, 29.07], [6.45, 2.51, 27.69], [6.64, 0.29, 27.4], [8.1, 16.39, 25.92], [6.04, 1.67, 25.81], [2.87, 0.16, 34.44], [3.98, 15.77, 34.2], [4.46, 14.08, 32.8], [5.39, 16.06, 32.44], [3.83, 15.42, 31.06], [1.81, 0.69, 30.75], [5.24, 15.74, 29.37], [3.42, 14.58, 29.04], [1.68, 0.38, 27.7], [4.81, 14.92, 27.32], [3.19, 14.33, 25.89], [4.23, 16.31, 25.78], [5.64, 3.3, 34.44], [3.79, 2.18, 34.2], [4.28, 0.49, 32.8], [5.2, 2.47, 32.44], [3.64, 1.84, 31.06], [4.58, 3.82, 30.75], [5.06, 2.15, 29.39], [3.22, 1.01, 29.07], [4.44, 3.52, 27.74], [4.62, 1.31, 27.39], [3.08, 0.77, 25.88], [4.13, 2.72, 25.88]], "relaxed_positions_A": [[0.83, 4.13, 6.52], [4.18, 0.21, 6.75], [3.72, 2.29, 6.61], [6.44, 5.72, 6.75], [1.49, 2.15, 6.93], [4.46, 6.32, 6.96], [2.37, 6.75, 6.76], [8.2, 1.87, 7.11], [7.67, 4.03, 7.11], [2.19, 0.01, 7.15], [1.67, 5.17, 8.2], [5.08, 7.59, 8.48], [5.08, 0.77, 8.53], [3.91, 5.05, 8.51], [4.25, 2.89, 8.61], [7.21, 7.02, 8.52], [6.37, 3.28, 8.77], [2.0, 3.0, 8.8], [8.43, 5.22, 8.76], [7.23, 1.23, 8.87], [8.15, 8.26, 10.12], [4.23, 6.41, 10.25], [1.97, 6.21, 10.2], [8.43, 2.23, 10.4], [7.4, 4.19, 10.47], [7.38, 16.72, 10.48], [6.36, 6.13, 10.54], [3.94, 2.16, 10.7], [1.69, 1.96, 10.7], [6.63, 0.07, 10.81], [7.59, 7.18, 12.05], [6.36, 3.13, 12.13], [3.93, 5.41, 12.14], [8.42, 5.08, 12.22], [1.67, 5.5, 12.29], [7.59, 1.32, 12.29], [1.98, 3.36, 12.37], [9.7, 7.59, 12.45], [0.83, 0.77, 12.46], [4.24, 3.27, 12.53], [3.79, 8.36, 13.79], [7.19, 4.32, 13.86], [6.62, 6.5, 13.87], [3.66, 1.77, 14.02], [4.43, 6.27, 14.1], [1.48, 2.09, 14.1], [8.16, 2.41, 14.19], [2.25, 6.04, 14.34], [1.67, 8.22, 14.34], [5.08, 4.18, 14.42], [7.59, 0.91, 15.68], [2.12, 3.41, 15.75], [8.04, 4.95, 15.76], [0.97, 0.82, 15.84], [7.19, 7.04, 15.92], [4.24, 2.86, 15.92], [9.32, 7.46, 15.99], [4.94, 7.13, 16.07], [5.46, 1.05, 16.08], [1.28, 5.36, 16.16], [5.21, 4.09, 17.41], [1.28, 2.23, 17.49], [7.9, 2.05, 17.49], [2.51, 6.41, 17.64], [4.43, 0.0, 17.73], [7.39, 4.18, 17.73], [3.4, 1.95, 17.81], [6.88, 6.31, 17.96], [4.63, 6.13, 17.97], [9.57, 4.27, 18.05], [4.63, 2.99, 19.31], [9.31, 7.31, 19.36], [0.99, 1.22, 19.4], [5.48, 0.88, 19.44], [7.6, 1.33, 19.53], [1.7, 5.5, 19.54], [4.96, 7.56, 19.6], [6.78, 3.42, 19.69], [3.81, 4.96, 19.66], [7.19, 7.44, 19.76], [0.92, 4.18, 21.09], [4.23, 0.12, 21.1], [3.61, 2.26, 21.06], [6.67, 5.99, 21.31], [1.5, 2.1, 21.44], [4.44, 6.26, 21.36], [2.27, 6.64, 21.39], [8.24, 1.79, 21.56], [7.62, 4.04, 21.61], [5.04, 16.69, 21.74], [1.81, 5.11, 22.89], [5.1, 7.52, 23.1], [5.16, 0.76, 22.82], [3.88, 4.81, 22.67], [4.33, 2.82, 23.09], [7.24, 7.01, 23.13], [6.38, 3.15, 22.96], [1.98, 3.0, 23.46], [8.48, 5.22, 23.35], [7.09, 1.14, 23.22], [6.74, 12.49, 6.52], [10.09, 8.57, 6.75], [9.63, 10.65, 6.61], [3.48, 14.08, 6.75], [7.4, 10.51, 6.93], [10.37, 14.68, 6.96], [8.29, 15.11, 6.76], [5.25, 10.23, 7.11], [4.71, 12.39, 7.11], [8.1, 8.37, 7.15], [7.58, 13.53, 8.2], [10.99, 15.95, 8.48], [2.12, 9.13, 8.53], [9.82, 13.41, 8.51], [10.17, 11.25, 8.61], [4.25, 15.38, 8.52], [3.41, 11.64, 8.77], [7.91, 11.36, 8.8], [5.47, 13.58, 8.76], [4.27, 9.59, 8.87], [5.19, 16.62, 10.12], [10.14, 14.77, 10.25], [7.88, 14.57, 10.2], [5.48, 10.59, 10.4], [4.45, 12.55, 10.47], [10.34, 8.36, 10.48], [3.4, 14.49, 10.54], [9.85, 10.52, 10.7], [7.6, 10.32, 10.7], [3.67, 8.43, 10.81], [4.63, 15.54, 12.05], [3.4, 11.49, 12.13], [9.84, 13.77, 12.14], [5.46, 13.44, 12.22], [7.59, 13.86, 12.29], [4.63, 9.68, 12.29], [7.9, 11.72, 12.37], [6.74, 15.96, 12.45], [6.74, 9.13, 12.46], [10.15, 11.63, 12.53], [9.7, 16.72, 13.79], [4.24, 12.68, 13.86], [3.66, 14.86, 13.87], [9.57, 10.13, 14.02], [10.35, 14.63, 14.1], [7.39, 10.45, 14.1], [5.21, 10.77, 14.19], [8.16, 14.4, 14.34], [7.59, 16.58, 14.34], [10.99, 12.55, 14.42], [4.63, 9.27, 15.68], [8.04, 11.77, 15.75], [5.08, 13.31, 15.76], [6.88, 9.18, 15.84], [4.24, 15.4, 15.92], [10.15, 11.22, 15.92], [6.36, 15.82, 15.99], [10.85, 15.49, 16.07], [2.51, 9.41, 16.08], [7.19, 13.72, 16.16], [2.25, 12.45, 17.41], [7.19, 10.59, 17.49], [4.94, 10.41, 17.49], [8.42, 14.77, 17.64], [10.35, 8.36, 17.73], [4.43, 12.54, 17.73], [9.32, 10.31, 17.81], [3.93, 14.68, 17.96], [10.54, 14.49, 17.97], [6.62, 12.63, 18.05], [10.55, 11.36, 19.28], [6.34, 15.65, 19.36], [6.88, 9.58, 19.37], [2.51, 9.28, 19.42], [4.62, 9.69, 19.53], [7.56, 13.86, 19.53], [10.86, 15.89, 19.61], [3.8, 11.8, 19.74], [9.67, 13.3, 19.66], [4.23, 15.82, 19.78], [6.71, 12.55, 21.1], [10.15, 8.51, 21.06], [9.53, 10.71, 21.06], [3.65, 14.3, 21.32], [7.38, 10.44, 21.29], [10.3, 14.59, 21.27], [8.14, 14.88, 21.42], [5.2, 10.23, 21.6], [4.61, 12.39, 21.69], [8.04, 8.38, 21.71], [7.6, 13.41, 22.94], [10.86, 15.73, 23.04], [2.24, 9.26, 22.76], [9.84, 13.33, 23.03], [10.14, 11.12, 23.14], [4.17, 15.4, 23.13], [3.4, 11.64, 23.42], [7.92, 11.23, 23.21], [5.48, 13.68, 23.4], [4.17, 9.5, 23.32], [1.58, 5.43, 34.43], [8.6, 4.32, 34.19], [9.08, 2.63, 32.79], [1.14, 4.61, 32.43], [8.44, 3.98, 31.05], [9.38, 5.96, 30.74], [1.0, 4.3, 29.31], [8.04, 3.18, 28.99], [9.28, 5.68, 27.62], [9.5, 3.56, 27.03], [7.88, 2.74, 25.91], [8.44, 5.05, 24.93], [8.41, 6.48, 34.43], [6.56, 5.37, 34.19], [7.05, 3.68, 32.79], [7.97, 5.66, 32.43], [6.41, 5.02, 31.05], [7.35, 7.01, 30.74], [7.84, 5.34, 29.32], [6.0, 4.2, 29.03], [7.18, 6.69, 27.68], [7.45, 4.57, 27.14], [5.93, 3.91, 25.78], [6.53, 6.12, 25.75], [2.32, 9.61, 34.43], [9.34, 8.5, 34.19], [9.82, 6.81, 32.79], [1.88, 8.79, 32.43], [9.18, 8.16, 31.05], [10.12, 10.14, 30.74], [1.74, 8.47, 29.31], [8.77, 7.33, 29.02], [9.9, 9.84, 27.65], [10.2, 7.67, 27.18], [8.56, 7.01, 25.96], [9.11, 9.15, 25.65], [3.61, 4.39, 34.43], [1.76, 3.28, 34.19], [2.24, 1.58, 32.79], [3.17, 3.57, 32.43], [1.61, 2.93, 31.05], [2.55, 4.92, 30.74], [3.01, 3.26, 29.34], [1.2, 2.1, 29.0], [2.45, 4.6, 27.61], [2.61, 2.43, 27.23], [0.96, 1.69, 25.97], [2.18, 3.31, 25.01], [6.38, 7.52, 34.43], [4.53, 6.41, 34.19], [5.01, 4.72, 32.79], [5.94, 6.7, 32.43], [4.38, 6.07, 31.05], [5.32, 8.05, 30.74], [5.79, 6.38, 29.36], [3.97, 5.24, 29.03], [5.23, 7.66, 27.44], [5.38, 5.48, 27.37], [3.82, 4.9, 25.76], [4.91, 7.24, 24.68], [9.15, 10.66, 34.43], [7.3, 9.55, 34.19], [7.79, 7.86, 32.79], [8.71, 9.84, 32.43], [7.15, 9.2, 31.05], [8.09, 11.19, 30.74], [8.55, 9.53, 29.36], [6.7, 8.36, 29.05], [7.88, 10.84, 27.51], [8.09, 8.64, 27.43], [6.73, 8.37, 25.74], [7.65, 10.66, 24.61], [3.06, 13.79, 34.43], [10.07, 12.68, 34.19], [10.56, 10.99, 32.79], [2.62, 12.97, 32.43], [9.92, 12.34, 31.05], [10.86, 14.32, 30.74], [2.47, 12.65, 29.31], [9.48, 11.53, 29.0], [10.75, 13.99, 27.62], [2.09, 11.82, 27.24], [9.38, 11.21, 25.98], [10.32, 14.51, 23.97], [4.35, 8.57, 34.43], [2.5, 7.46, 34.19], [2.98, 5.77, 32.79], [3.91, 7.75, 32.43], [2.35, 7.11, 31.05], [3.29, 9.1, 30.74], [3.79, 7.41, 29.33], [1.94, 6.27, 29.06], [3.18, 8.75, 27.62], [3.3, 6.53, 27.3], [1.73, 5.83, 25.87], [2.89, 7.83, 25.63], [7.12, 11.7, 34.43], [5.27, 10.59, 34.19], [5.75, 8.9, 32.79], [6.68, 10.88, 32.43], [5.12, 10.25, 31.05], [6.06, 12.23, 30.74], [6.55, 10.55, 29.34], [4.69, 9.4, 29.06], [5.93, 11.9, 27.64], [6.03, 9.71, 27.39], [4.52, 9.16, 25.93], [5.66, 11.04, 25.69], [9.89, 14.84, 34.43], [8.04, 13.73, 34.19], [8.52, 12.04, 32.79], [9.45, 14.02, 32.43], [7.89, 13.38, 31.05], [8.83, 15.37, 30.74], [9.3, 13.69, 29.33], [7.46, 12.55, 29.02], [8.66, 15.05, 27.66], [8.86, 12.9, 27.28], [7.33, 12.34, 25.93], [8.16, 14.32, 25.68], [0.84, 1.25, 34.43], [7.86, 0.14, 34.19], [11.3, 15.17, 32.79], [0.4, 0.43, 32.43], [10.66, 16.52, 31.05], [8.64, 1.78, 30.74], [0.25, 0.11, 29.36], [10.25, 15.68, 29.03], [8.48, 1.5, 27.68], [11.65, 15.97, 27.31], [10.05, 15.32, 26.01], [8.05, 0.62, 25.78], [5.09, 12.75, 34.43], [3.24, 11.64, 34.19], [3.72, 9.95, 32.79], [4.65, 11.93, 32.43], [3.09, 11.29, 31.05], [4.02, 13.28, 30.74], [4.49, 11.61, 29.31], [2.65, 10.45, 28.99], [3.93, 12.96, 27.47], [4.08, 10.78, 27.25], [2.39, 10.03, 26.01], [3.56, 11.9, 25.01], [7.86, 15.88, 34.43], [6.01, 14.77, 34.19], [6.49, 13.08, 32.79], [7.42, 15.06, 32.43], [5.86, 14.43, 31.05], [6.8, 16.41, 30.74], [7.27, 14.74, 29.35], [5.42, 13.6, 28.99], [6.64, 16.09, 27.63], [6.77, 13.92, 27.29], [5.38, 13.3, 24.99], [6.2, 15.4, 25.65], [7.67, 2.3, 34.43], [5.83, 1.19, 34.19], [9.26, 16.22, 32.79], [7.23, 1.48, 32.43], [5.67, 0.84, 31.05], [6.61, 2.82, 30.74], [7.09, 1.17, 29.36], [8.21, 16.72, 29.04], [6.45, 2.56, 27.65], [6.65, 0.33, 27.36], [8.09, 16.44, 25.87], [6.07, 1.7, 25.78], [2.87, 0.21, 34.43], [3.98, 15.82, 34.19], [4.46, 14.13, 32.79], [5.39, 16.11, 32.43], [3.83, 15.47, 31.05], [1.81, 0.73, 30.74], [5.24, 15.79, 29.35], [3.42, 14.64, 29.04], [1.69, 0.42, 27.66], [4.78, 14.96, 27.29], [3.16, 14.35, 25.82], [4.23, 16.34, 25.74], [5.64, 3.34, 34.43], [3.79, 2.23, 34.19], [4.28, 0.54, 32.79], [5.2, 2.52, 32.43], [3.64, 1.89, 31.05], [4.58, 3.87, 30.74], [5.06, 2.2, 29.37], [3.23, 1.06, 29.04], [4.44, 3.57, 27.69], [4.63, 1.35, 27.35], [3.08, 0.82, 25.83], [4.17, 2.72, 25.81]], "largest_force_eV_per_A": 0.017}, "notes_on_the_results": {"known_limit": "Against measurements of liquid metals on crystals with a gap, this method's works of separation did worse than predicting no change. They are those of ideal, clean faces, and can be many times the measured ones, above all on diamond, SiC and nitrides. Where our DFT code holds a lanthanide's 4f shell in the core, it uses pslibrary's PAW files with an added f projector. That projector was set by agreement with VASP, so a repeat in VASP isn't wholly independent. ", "warnings": ["The joined cell has rearranged, moving an atom of Be in Be by 2.1 Å, and another search could end elsewhere.", "The crystals have begun to react or mix, and the values include that. These atoms have lost at least half of their shortest bonds to their own crystal, and are bonded to the other: 1 Be of Be (from Be to O)."]}, "run_times": ["structure search with the learned potential PET-MAD and D3 (392 atoms): 1,047 s on 16 vCPUs (Intel Xeon).", "r²SCAN+rVV10 potentials and edges of a bulk crystal in our DFT code (40 atoms): 13 s on 16 vCPUs (AMD EPYC).", "HSE06 band edges of a bulk crystal in our DFT code (40 atoms): 102 s on 60 vCPUs (AMD EPYC).", "r²SCAN+rVV10 relaxation of a slab in our DFT code, 6 runs (200 to 392 atoms): 1,706 to 14,438 s each on 16 vCPUs (AMD EPYC, Intel Xeon).", "r²SCAN+rVV10 single point of a slab in our DFT code, 2 runs (392 atoms): 1,003 to 1,115 s each on 60 vCPUs (AMD EPYC).", "r²SCAN+rVV10 single point of a slab in our DFT code, 2 runs (200 atoms): 1,543 to 2,013 s each on 16 vCPUs (Intel Xeon).", "r²SCAN+rVV10 relaxation of a slab in our DFT code (192 atoms): 74 s on 16 vCPUs (Intel Xeon).", "r²SCAN+rVV10 single point of a slab in our DFT code (192 atoms): 75 s on 16 vCPUs (Intel Xeon)."]}